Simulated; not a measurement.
{"formula": "Cm4Se7S", "space_group": "P1", "property": "a calculation that gave no result", "of": {"calculation": "an absorption spectrum", "settings": {"gap": "HSE06", "wavelength": 589, "thickness": 500}}, "method": {"name": "an absorption spectrum, for the crystal as relaxed in r²SCAN", "program": "dft"}, "notes": ["The remaining notes are on the crystal's structure and ground state.", "Nearly all the compounds of Cm from which the hull is built are copies of like elements' compounds, so a missing competing phase is likelier than usual.", "r²SCAN can choose the wrong magnetic order, or give one to a crystal that really has none."], "caution": "The crystal's structure or ground state is in some doubt; see the notes after the results.", "structure": {"cell": {"a": 4.13, "b": 8.326, "c": 8.355, "alpha": 90.15, "beta": 90.03, "gamma": 89.95}, "sites": [["Cm", "1a", 0, 0, 0], ["Cm", "1a", 0.0499, 0.4997, 0.0101], ["Cm", "1a", 0.4845, 0.7613, 0.5611], ["Cm", "1a", 0.5605, 0.249, 0.5601], ["Se", "1a", 0.0313, 0.5016, 0.6524], ["Se", "1a", 0.0909, 0.2445, 0.2868], ["Se", "1a", 0.4599, 0.0077, 0.2802], ["Se", "1a", 0.5145, 0.753, 0.9146], ["Se", "1a", 0.5306, 0.2513, 0.9145], ["Se", "1a", 0.583, 0.5099, 0.2829], ["Se", "1a", 0.951, 0.7474, 0.2862], ["S", "1a", 0.0114, 0.0008, 0.6511]], "relaxed_in": "r²SCAN", "starting_structure": "a guess, made by putting other elements into another crystal's structure, with its cell estimated from like compounds, by learned potentials and a fit to DFT's volumes"}, "ground_state": {"method": "r²SCAN", "program": "dft", "energy_above_hull_meV_per_atom": 8, "magnetic_order": "antiferromagnetic"}, "notes_on_the_results": {"notes": ["It was stopped before it finished.", "The remaining notes are on the crystal's structure and ground state.", "In r²SCAN, a gap as narrow as this crystal's is often half the real one, or less."]}, "run_times": {"this_calculation": ["r²SCAN single point with independent-particle optics, unfinished (24 atoms, 144 k-points, 202 empty bands, spin-polarised): 6.3 h on 16 vCPUs (Intel Xeon)."]}}